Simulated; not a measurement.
{"material": "P4/mmm TiAl(110) on Pnnm RuSb₂(010)", "family": "metals on semiconductors and insulators", "design": {"substrate": "RuSb2", "film": "TiAl", "fit": 1}, "method": "One abrupt interface between two stoichiometric slabs in vacuum, at 0 K, with the film strained to the substrate. Indices are on the axes of each space group's standard setting. Each crystal was relaxed beforehand in r²SCAN+rVV10 in VASP. The learned potential PET-MAD ranked its faces and endings, and with D3 chose the arrangement, and but for magnetic metals and some other magnets set the film's thinning and inner displacements and each slab's far face, which DFT holds as they are. r²SCAN+rVV10 in our DFT code (PAW, 480 eV, dipole correction) relaxed up to 6 Å on each side of the interface, and the same atoms of each slab alone, for up to three pairs of endings. The values are those of the pair with the highest work of separation less the cost of its two cuts, which is the potential's less what the bare slabs gain in DFT. Band edges are those of the unstrained bulk crystals in HSE06, plus any spin–orbit shift from r²SCAN in VASP, lined up by the atoms' potentials in each slab's middle, and followed to the interface along any field there.", "check_against_measurements": {"summary": "The barriers were compared with published measurements on 249 pairs, whatever face was measured and with a pair's two barriers related by its measured gap, and were 0.45 eV off for electrons and 0.53 for holes (root mean square), with the largest misses on wide gaps. Their differences between two substrates under one metal beat predicting none, though for electrons only narrowly without the gaps of over 5 eV, but those between two metals on one substrate didn't: they were 0.44 eV off against 0.38, though 70% of those measured at 0.2 eV or more had the right sign. The works were compared with those of 62 pairs, mostly from liquid drops on ceramics or glass and then raised by 28% (the median by which the solid metals' calculated surface energies exceed their liquids' measured surface tensions), and were 0.76 J/m² too high on average, most of all on nitrides, SiC and diamond, and their differences were worse than predicting none (1.04 against 0.54 J/m²). The dipole is unchecked. Where two metals' barriers were calculated to differ by 0.65 eV or more, the measured difference was typically a third of that, so a ranking of metals is the calculation's, and may not hold in real contacts. The 25 electron barriers that were calculated at 0.6 eV or less, with 1.5 eV or more for holes, were 0.5 eV too low on average. About a fifth of the library was added after this comparison: most of its magnets, ordered alloys and semimetals, every crystal of over 24 atoms, and those with Pr, Nd or a noble gas. Eleven electron barriers with those metals, seven of them Cr's, were then 0.77 eV off, or 0.43 without Cr on BN, which was 2.2 eV too low. Three more were stopped unfinished.", "properties": {"electron barrier": {"bar": "missed, with an error in a change of substrate of 0.63 eV, against a bar of 0.40 and 1.31 for predicting no change", "least_change_taken_as_resolved": "0.65 eV"}, "hole barrier": {"bar": "missed, with an error in a change of substrate of 0.80 eV, against a bar of 0.40 and 1.71 for predicting no change", "least_change_taken_as_resolved": "0.8 eV"}}, "failed": {"a barrier's change between two metals on one substrate": "an error of 0.44 eV, against a bar of 0.40 and 0.38 for predicting no change", "work of separation": "an error in a change of 1.04 J/m², against a bar of 0.45 and 0.54 for predicting no change"}}, "known_limit": "Against measurements of liquid metals on crystals with a gap, this method's works of separation did worse than predicting no change. They are those of ideal, clean faces, and can be many times the measured ones, above all on diamond, SiC and nitrides.", "warnings": ["Nothing tests how far the two crystals would react in time, or whether this interface could be grown. Other faces, endings or oxygen contents can give very different values."], "caution": "Some of these results are doubtful; see the notes after them.", "substrate": {"formula": "RuSb2", "space_group": "Pnnm", "lattice_lengths_A": [5.96, 6.696, 3.201], "face": "(010)", "cells_in_the_ending": 1, "outer_planes_before_relaxing": "Sb, Ru at 0.9 Å, Sb at 1.9 Å", "on_the_relaxed_bare_face": "each element's outermost atom lies at a depth of 0.0 Å for Sb and 1.1 Å for Ru", "hse06_gap_eV": 0.52, "r2scan_rvv10_gap_without_spin_orbit_coupling_eV": 0.17, "spin_orbit_coupling_included": true, "bare_ionisation_energy_eV": 5.33, "bare_electron_affinity_eV": 4.81}, "film": {"formula": "TiAl", "space_group": "P4/mmm", "lattice_lengths_A": [2.806, 2.806, 4.061], "face": "(110)", "cells_in_the_ending": 1, "outer_planes_before_relaxing": "TiAl, TiAl at 2.0 Å", "on_the_relaxed_bare_face": "each element's outermost atom lies at a depth of 0.0 Å for Al and 0.0 Å for Ti", "note": "The lattice lengths are the unstrained crystal's, and the bare levels the strained film's.", "bare_work_function_eV": 4.22}, "fit": "6 cells of TiAl(110) on 5 of RuSb₂(010), with [2-2-1] along [10-2], in 95.4 Å² and 177 atoms; the film is strained by +1.3% and −2.6% in the plane and +0.8% along its normal", "values": {"electron_barrier_eV": -0.13, "hole_barrier_eV": 0.65, "work_of_separation_J_per_m2": 2.06, "shortest_distance_across_A": 2.63, "interface_dipole_eV": -0.45}, "standard_errors": {"electron_barrier_eV": 0.2, "hole_barrier_eV": 0.2, "interface_dipole_eV": 0.2}, "definitions": {"electron_barrier_eV": "The substrate's conduction edge less the Fermi level.", "hole_barrier_eV": "The Fermi level less the substrate's valence edge.", "work_of_separation_J_per_m2": "The energy to part the interface into two relaxed slabs, with the film still strained.", "shortest_distance_across_A": "The shortest distance between an atom of the substrate and one of the film.", "interface_dipole_eV": "How far joining raises the film's levels against the substrate's, from where a common vacuum level puts them.", "standard_errors": "Rough allowances for tied endings, a field in a slab, charge in r²SCAN's bands or a semimetal's gap on the k-mesh. They aren't statistical, and leave out the method's own error."}, "search": ["the learned potential PET-MAD, with D3's dispersion, relaxed 32 placings, and has a work of separation of 2.44 J/m² for this one", "RuSb₂ ends, before relaxing and in one cell of its face, in Sb, Ru at 0.9 Å, Sb at 1.9 Å", "TiAl ends, before relaxing and in one cell of its face, in TiAl, TiAl at 2.0 Å", "TiAl's (110) is (100) on the fcc-like axes that are often used for it"], "other_endings": [], "bonding": "shortest distance across 2.63 Å (Ti–Sb, the film's atom first); contacts within 1.17 times their covalent radii and 0.7 Å of both atoms' shortest: Ti–Sb 11.5 per nm² at 2.63–3.42 Å, Al–Ru 4.2 per nm² at 2.66–2.94 Å, Al–Sb 7.3 per nm² at 2.70–3.00 Å, Ti–Ru 7.3 per nm² at 2.81–3.21 Å", "structure": {"cell_A": [[-6.402, 5.96, 0.0], [-9.604, -5.96, 0.0], [0.0, 0.0, 48.0]], "symbols": "Sb Ru Sb Sb Ru Sb Sb Ru Sb Sb Ru Sb Sb Ru Sb Sb Ru Sb Sb Ru Sb Sb Ru Sb Sb Ru Sb Sb Ru Sb Sb Ru Sb Sb Ru Sb Sb Ru Sb Sb Ru Sb Sb Ru Sb Sb Ru Sb Sb Ru Sb Sb Ru Sb Sb Ru Sb Sb Ru Sb Sb Ru Sb Sb Ru Sb Sb Ru Sb Sb Ru Sb Sb Ru Sb Sb Ru Sb Sb Ru Sb Sb Ru Sb Sb Ru Sb Sb Ru Sb Sb Ru Sb Sb Ru Sb Sb Ru Sb Sb Ru Sb Sb Ru Sb Ti Al Ti Al Ti Al Ti Al Ti Al Ti Al Ti Al Ti Al Ti Al Ti Al Ti Al Ti Al Ti Al Ti Al Ti Al Ti Al Ti Al Ti Al Ti Al Ti Al Ti Al Ti Al Ti Al Ti Al Ti Al Ti Al Ti Al Ti Al Ti Al Ti Al Ti Al Ti Al Ti Al Ti Al Ti Al Ti Al", "substrate_atoms": 105, "positions_from_the_learned_potential_A": [[-4.8, -1.86, 7.16], [-12.8, -0.08, 8.3], [-11.2, 1.88, 9.07], [-6.4, -1.1, 10.6], [-11.21, 2.97, 11.52], [-12.8, 1.08, 12.47], [-4.8, -1.9, 13.92], [-12.8, 0.0, 14.87], [-11.2, 1.9, 15.82], [-6.4, -1.08, 17.27], [-4.8, -2.98, 18.22], [-12.8, 1.08, 19.16], [-4.8, -1.9, 20.62], [-12.8, 0.0, 21.57], [-11.2, 1.9, 22.51], [-6.4, -1.08, 23.97], [-11.2, 2.97, 24.96], [-12.84, 1.06, 25.88], [-4.78, -1.83, 27.33], [-13.13, -0.03, 28.44], [-11.19, 1.65, 28.87], [-8.0, 4.1, 7.16], [-9.6, -0.08, 8.3], [-8.0, 1.88, 9.07], [-3.2, -1.1, 10.6], [-8.01, 2.97, 11.52], [-9.6, 1.08, 12.47], [-8.0, 4.06, 13.92], [-9.6, 0.0, 14.87], [-8.0, 1.9, 15.82], [-3.2, -1.08, 17.27], [-8.0, 2.98, 18.22], [-9.6, 1.08, 19.16], [-8.0, 4.06, 20.62], [-9.6, 0.0, 21.57], [-8.0, 1.9, 22.51], [-3.2, -1.08, 23.97], [-8.01, 2.99, 24.88], [-9.55, 1.06, 25.85], [-8.03, 4.26, 27.14], [-9.3, -0.01, 28.38], [-7.94, 2.12, 28.84], [-4.8, 4.1, 7.16], [-6.4, -0.08, 8.3], [-4.8, 1.88, 9.07], [-6.4, 4.86, 10.6], [-4.8, 2.97, 11.52], [-6.4, 1.08, 12.47], [-4.8, 4.06, 13.92], [-6.4, 0.0, 14.87], [-4.8, 1.9, 15.82], [-6.4, 4.87, 17.27], [-4.8, 2.98, 18.22], [-6.4, 1.08, 19.16], [-4.8, 4.06, 20.62], [-6.4, 0.0, 21.57], [-4.8, 1.9, 22.51], [-6.4, 4.87, 23.97], [-4.81, 2.99, 24.91], [-6.38, 1.07, 25.86], [-4.88, 4.17, 27.2], [-6.33, -0.01, 28.41], [-4.74, 2.01, 28.95], [-11.21, -1.86, 7.16], [-3.2, -0.08, 8.3], [-11.2, -4.08, 9.07], [-12.81, -1.1, 10.6], [-11.21, -2.99, 11.52], [-3.2, 1.08, 12.47], [-11.2, -1.9, 13.92], [-3.2, 0.0, 14.87], [-11.2, -4.06, 15.82], [-12.8, -1.08, 17.27], [-11.2, -2.98, 18.22], [-3.2, 1.08, 19.16], [-11.2, -1.9, 20.62], [-3.2, 0.0, 21.57], [-11.2, -4.06, 22.51], [-12.8, -1.08, 23.97], [-11.22, -2.94, 24.94], [-3.21, 1.08, 25.87], [-11.22, -1.56, 27.34], [-3.19, -0.07, 28.46], [-11.21, -3.91, 28.81], [-8.0, -1.86, 7.16], [-6.4, 5.88, 8.3], [-8.0, -4.08, 9.07], [-9.61, -1.1, 10.6], [-8.01, -2.99, 11.52], [-9.6, -4.87, 12.47], [-8.0, -1.9, 13.92], [0.0, 0.0, 14.87], [-8.0, -4.06, 15.82], [-9.6, -1.08, 17.27], [-8.0, -2.98, 18.22], [-9.6, -4.87, 19.16], [-8.0, -1.9, 20.62], [0.0, 0.0, 21.57], [-8.0, -4.06, 22.51], [-9.6, -1.08, 23.97], [-7.99, -2.97, 24.92], [-9.62, -4.86, 25.82], [-7.9, -1.75, 27.2], [-0.09, 0.03, 28.28], [-8.12, -3.88, 28.98], [-0.95, 0.86, 40.84], [-11.89, -2.62, 40.83], [-15.09, 0.36, 38.86], [-10.02, -3.11, 38.89], [-0.95, 0.86, 36.87], [-8.15, -3.61, 36.88], [-15.09, 0.36, 34.92], [-10.02, -3.11, 34.89], [-0.95, 0.83, 32.96], [-8.15, -3.6, 32.95], [-15.06, 0.25, 30.92], [-10.02, -3.14, 31.16], [-5.76, -2.12, 40.84], [-7.09, 0.36, 40.83], [-10.29, 3.34, 38.86], [-5.22, -0.13, 38.89], [-5.75, -2.12, 36.87], [-3.35, -0.63, 36.88], [-10.28, 3.35, 34.89], [-5.23, -0.15, 34.89], [-5.76, -2.1, 32.85], [-3.36, -0.64, 32.88], [-10.27, 3.42, 30.81], [-5.24, -0.18, 30.83], [-4.69, 1.86, 40.84], [-6.02, 4.34, 40.83], [-2.82, 1.36, 38.86], [-4.15, 3.84, 38.89], [-4.69, 1.86, 36.87], [-11.89, -2.61, 36.88], [-2.83, 1.34, 34.91], [-4.15, 3.85, 34.91], [-4.72, 1.82, 32.99], [-11.91, -2.58, 32.94], [-2.9, 1.44, 31.06], [-13.69, -2.02, 30.95], [-9.49, -1.12, 40.84], [-10.82, 1.36, 40.83], [-7.62, -1.62, 38.86], [-8.95, 0.86, 38.89], [-9.49, -1.12, 36.87], [-7.09, 0.37, 36.88], [-7.62, -1.61, 34.91], [-8.96, 0.86, 34.87], [-9.49, -1.13, 32.9], [-7.11, 0.32, 32.86], [-7.7, -1.51, 30.56], [-9.02, 0.8, 30.99], [-8.42, 2.85, 40.84], [-3.35, -0.63, 40.83], [-6.55, 2.35, 38.86], [-7.89, 4.83, 38.89], [-8.42, 2.85, 36.87], [-6.02, 4.34, 36.88], [-6.57, 2.35, 34.89], [-7.89, 4.83, 34.9], [-8.43, 2.88, 32.89], [-6.0, 4.35, 32.9], [-6.48, 2.34, 31.02], [-7.9, 4.98, 30.66], [-13.22, -0.13, 40.84], [-8.16, -3.61, 40.83], [-11.35, -0.63, 38.86], [-12.69, 1.85, 38.89], [-13.22, -0.13, 36.87], [-10.82, 1.36, 36.88], [-11.35, -0.62, 34.92], [-12.68, 1.87, 34.89], [-13.18, -0.1, 32.95], [-10.81, 1.36, 32.89], [-11.33, -0.67, 30.67], [-12.7, 1.84, 31.11]], "relaxed_positions_A": [[-4.8, -1.86, 7.16], [-12.8, -0.08, 8.3], [-11.2, 1.88, 9.07], [-6.4, -1.1, 10.6], [-11.21, 2.97, 11.52], [-12.8, 1.08, 12.47], [-4.8, -1.9, 13.92], [-12.8, 0.0, 14.87], [-11.2, 1.9, 15.82], [-6.4, -1.08, 17.27], [-4.8, -2.98, 18.22], [-12.8, 1.08, 19.16], [-4.8, -1.9, 20.62], [-12.8, 0.0, 21.57], [-11.2, 1.9, 22.51], [-6.4, -1.08, 23.97], [-11.19, 2.98, 24.97], [-12.84, 1.07, 25.88], [-4.77, -1.8, 27.37], [-13.11, -0.02, 28.38], [-11.19, 1.65, 28.92], [-8.0, 4.1, 7.16], [-9.6, -0.08, 8.3], [-8.0, 1.88, 9.07], [-3.2, -1.1, 10.6], [-8.01, 2.97, 11.52], [-9.6, 1.08, 12.47], [-8.0, 4.06, 13.92], [-9.6, 0.0, 14.87], [-8.0, 1.9, 15.82], [-3.2, -1.08, 17.27], [-8.0, 2.98, 18.22], [-9.6, 1.08, 19.16], [-8.0, 4.06, 20.62], [-9.6, 0.0, 21.57], [-8.0, 1.9, 22.51], [-3.2, -1.08, 23.97], [-8.01, 3.0, 24.88], [-9.55, 1.07, 25.87], [-8.01, 4.27, 27.12], [-9.28, 0.02, 28.39], [-7.96, 2.15, 28.86], [-4.8, 4.1, 7.16], [-6.4, -0.08, 8.3], [-4.8, 1.88, 9.07], [-6.4, 4.86, 10.6], [-4.8, 2.97, 11.52], [-6.4, 1.08, 12.47], [-4.8, 4.06, 13.92], [-6.4, 0.0, 14.87], [-4.8, 1.9, 15.82], [-6.4, 4.87, 17.27], [-4.8, 2.98, 18.22], [-6.4, 1.08, 19.16], [-4.8, 4.06, 20.62], [-6.4, 0.0, 21.57], [-4.8, 1.9, 22.51], [-6.4, 4.87, 23.97], [-4.81, 2.99, 24.9], [-6.38, 1.09, 25.87], [-4.85, 4.16, 27.21], [-6.34, 0.02, 28.44], [-4.75, 2.02, 28.99], [-11.21, -1.86, 7.16], [-3.2, -0.08, 8.3], [-11.2, -4.08, 9.07], [-12.81, -1.1, 10.6], [-11.21, -2.99, 11.52], [-3.2, 1.08, 12.47], [-11.2, -1.9, 13.92], [-3.2, 0.0, 14.87], [-11.2, -4.06, 15.82], [-12.8, -1.08, 17.27], [-11.2, -2.98, 18.22], [-3.2, 1.08, 19.16], [-11.2, -1.9, 20.62], [-3.2, 0.0, 21.57], [-11.2, -4.06, 22.51], [-12.8, -1.08, 23.97], [-11.22, -2.94, 24.93], [-3.2, 1.1, 25.87], [-11.2, -1.57, 27.33], [-3.15, -0.03, 28.47], [-11.18, -3.91, 28.84], [-8.0, -1.86, 7.16], [-6.4, 5.88, 8.3], [-8.0, -4.08, 9.07], [-9.61, -1.1, 10.6], [-8.01, -2.99, 11.52], [-9.6, -4.87, 12.47], [-8.0, -1.9, 13.92], [0.0, 0.0, 14.87], [-8.0, -4.06, 15.82], [-9.6, -1.08, 17.27], [-8.0, -2.98, 18.22], [-9.6, -4.87, 19.16], [-8.0, -1.9, 20.62], [0.0, 0.0, 21.57], [-8.0, -4.06, 22.51], [-9.6, -1.08, 23.97], [-7.98, -2.97, 24.93], [-9.62, -4.85, 25.83], [-7.92, -1.75, 27.22], [-0.06, 0.02, 28.3], [-8.09, -3.9, 29.01], [-0.98, 0.81, 40.88], [-11.92, -2.67, 40.88], [-15.12, 0.31, 38.9], [-10.05, -3.16, 38.93], [-0.98, 0.81, 36.91], [-8.18, -3.66, 36.92], [-15.1, 0.31, 34.96], [-10.04, -3.16, 34.92], [-0.97, 0.78, 32.98], [-8.17, -3.65, 32.98], [-15.06, 0.18, 30.92], [-10.03, -3.2, 31.19], [-5.78, -2.17, 40.88], [-7.12, 0.31, 40.88], [-10.31, 3.29, 38.9], [-5.25, -0.18, 38.93], [-5.78, -2.17, 36.91], [-3.38, -0.68, 36.92], [-10.3, 3.3, 34.95], [-5.26, -0.2, 34.93], [-5.78, -2.14, 32.89], [-3.37, -0.7, 32.9], [-10.28, 3.43, 30.8], [-5.3, -0.2, 30.88], [-4.71, 1.81, 40.88], [-6.05, 4.29, 40.88], [-2.84, 1.31, 38.9], [-4.18, 3.79, 38.93], [-4.71, 1.81, 36.91], [-11.92, -2.66, 36.92], [-2.85, 1.3, 34.96], [-4.19, 3.79, 34.93], [-4.75, 1.74, 33.04], [-11.94, -2.65, 32.97], [-2.91, 1.36, 31.07], [-13.77, -2.15, 31.05], [-9.52, -1.17, 40.88], [-10.85, 1.31, 40.88], [-7.65, -1.67, 38.9], [-8.98, 0.81, 38.93], [-9.51, -1.17, 36.91], [-7.11, 0.32, 36.92], [-7.65, -1.66, 34.96], [-8.99, 0.81, 34.9], [-9.54, -1.17, 32.92], [-7.16, 0.27, 32.89], [-7.71, -1.56, 30.59], [-9.06, 0.75, 30.99], [-8.45, 2.8, 40.88], [-3.38, -0.68, 40.88], [-6.58, 2.3, 38.9], [-7.91, 4.78, 38.93], [-8.45, 2.8, 36.91], [-6.05, 4.29, 36.92], [-6.6, 2.31, 34.94], [-7.91, 4.78, 34.92], [-8.47, 2.82, 32.9], [-6.04, 4.3, 32.93], [-6.53, 2.28, 31.07], [-7.87, 4.93, 30.65], [-13.25, -0.18, 40.88], [-8.18, -3.66, 40.88], [-11.38, -0.68, 38.9], [-12.72, 1.8, 38.93], [-13.25, -0.18, 36.91], [-10.85, 1.31, 36.92], [-11.38, -0.67, 34.96], [-12.7, 1.82, 34.92], [-13.19, -0.14, 32.96], [-10.82, 1.32, 32.92], [-11.43, -0.76, 30.65], [-12.7, 1.82, 31.14]], "largest_force_eV_per_A": 0.023}, "notes_on_the_results": {"warnings": ["Alone, the slab of RuSb₂ has states deep in its gap, as a face that isn't fully reconstructed does. Its bare levels, the dipole and the work may therefore be far from a real surface's, and so may the line-up where the crystals hardly bond.", "The Fermi level has reached r²SCAN's own conduction band, whose carriers hold it back, so the barriers are less sure. The edges are read just behind the relaxed atoms.", "A negative barrier's size isn't reliable, since the edges were corrected after the charge had settled, and the k-mesh misses the band's extremum. It means that there is little or no barrier, and that the other is about the gap."]}, "run_times": ["structure search with the learned potential PET-MAD and D3 (177 atoms): 226 s on 16 vCPUs (Intel Xeon).", "r²SCAN+rVV10 potentials and edges of a bulk crystal in our DFT code (6 atoms): 5 s on 16 vCPUs (AMD EPYC).", "HSE06 band edges of a bulk crystal in our DFT code (6 atoms): 38 s on 16 vCPUs (Intel Xeon).", "r²SCAN+rVV10 relaxation of a slab in our DFT code, 3 runs (72 to 177 atoms): 73 to 656 s each on 16 vCPUs (Intel Xeon).", "r²SCAN+rVV10 single point of a slab in our DFT code (177 atoms): 316 s on 60 vCPUs (Intel Xeon).", "r²SCAN+rVV10 single point of a slab in our DFT code, 2 runs (72 to 105 atoms): 117 to 341 s each on 16 vCPUs (Intel Xeon)."]}